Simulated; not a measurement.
{"subject": "Segregation of B to the Σ11 (113)[1-10] symmetric tilt boundary of Mo (bcc)", "series": ["Guests at the Σ11 (113)[1-10] symmetric tilt boundary of Mo (bcc), in which the guest changes", "B at the grain boundaries of Mo (bcc), in which the boundary changes", "B at the Σ11 (113)[1-10] symmetric tilt boundary of bcc metals, in which the host changes"], "method": "Plane-wave PAW r²SCAN, at a cutoff of 450 eV, with no spin–orbit coupling, zero-point energy or entropy. The periodic cell has 168 sites and one guest for every 0.99 nm² of the boundary, 10.0 Å from its images. Its size is fixed, and its second boundary, whose atoms are held, is 13.6 Å away. The learned potential PET-MAD proposed forms at the boundary from 80 starts. r²SCAN relaxed 4 of those forms, mostly the likeliest to be lowest. The perfect crystal, in a cell of 128 sites, was searched likewise. The starts had the guest both on sites and in holes, and an atom that it replaces goes to the perfect crystal. A guest beside a vacancy wasn't tried, and a large one may lie lower there. Relaxations ran to 0.015 eV/Å, looser than the program's default, on 4 k-points with a Gaussian smearing of 0.25 eV. Each energy is a single point on 22 k-points, at a smearing of 0.15 eV, with a search for lower electronic states, extrapolated to no smearing. In those the program solves a few k-points and interpolates to the rest, which isn't its default, and the search's trials take a coarser mesh. The other cells' meshes are about as dense. The other methods are such single points on r²SCAN's lowest structures, scaled to their own volume of Mo: PBEsol (300 eV, lengths × 0.9932) and RPBE (300 eV, lengths × 1.008). Neighbours are an element's atoms up to 1.25 times as far as its nearest. A segregation energy is a form's energy less that of the guest's lowest form in the perfect crystal, so a negative one means that the boundary binds it. Whether the guest would dissolve or precipitate isn't tested.", "known_errors": "In our tests on 14 cases in metals, twice the area moved the lowest segregation energy by 0.04 eV on average (6% of the mean size, and at most 0.20 eV), and the change in the work of separation by 0.05 eV on average (5% of the mean size, and at most 0.39 eV). Harder searches on other potentials found a form over 0.05 eV lower, in the bulk or at the boundary, in none of 40 random cases, and on the faces in 1 of 40.", "lab_check": "This sort missed its lab check, of segregation energies in metals. Differences between guests' enthalpies in one metal were off by 0.43 eV, or 139% of their measured size. The median of three of our higher-energy boundaries stood for a polycrystal. Ours is the lowest site's energy at 0 K, while a measurement is made hot, and averages over many sites.", "clean_boundary": {"method": "r²SCAN", "crystal": "bcc", "sigma": 11, "disorientation_deg": 50.48, "energy_J_m2": 2.032, "excess_volume_A": 0.28, "work_of_separation_J_m2": 4.6, "roomiest_hole_radius_A": 2.22, "roomiest_hole_radius_in_the_bulk_A": 1.76, "repeat_in_coincidence_cells": 1, "found_by": "A search of 5,109 trials on interatomic potentials, ranked by the learned PET-MAD, varied the grains' slide, the boundary's number of atoms and its repeat, at the crystal's composition. r²SCAN relaxed the lowest candidates, and this is the lowest of those that ended soundly, or the simplest that ties with it."}, "in_the_perfect_crystal": [{"form": "interstitial", "r²SCAN": {"nearest_site_of_the_clean_cell_A": 1.58, "guest_to_neighbours_A": {"Mo": [1.98, 1.98, 2.2, 2.2, 2.21, 2.21]}, "guest_Voronoi_volume_A3": 9.6, "largest_move_of_the_host_A": 0.41, "guest_Bader_charge_e": -1.09}}, {"form": "in place of Mo", "r²SCAN": {"site_without_the_guest": {"neighbours": "14 Mo at a mean 2.91 Å", "Voronoi_volume_A3": 15.6}, "guest_off_that_site_A": 0.5, "guest_to_neighbours_A": {"Mo": [2.45, 2.45, 2.45, 2.46, 2.62, 3.02, 3.02, 3.03, 3.03]}, "guest_Voronoi_volume_A3": 14.9, "largest_move_of_the_host_A": 0.05, "guest_Bader_charge_e": -0.77, "above_the_lowest_eV": 0.35}}], "at_the_boundary": [{"form": "interstitial, 0.2 Å from the plane", "such_places_per_nm2": 3.04, "r²SCAN": {"nearest_site_of_the_clean_cell_A": 2.14, "guest_to_neighbours_A": {"Mo": [2.2, 2.2, 2.25, 2.27, 2.28, 2.32, 2.33]}, "guest_Voronoi_volume_A3": 10.5, "largest_move_of_the_host_A": 0.21, "guest_Bader_charge_e": -1.14, "segregation_energy_eV": -3.75}}, {"form": "interstitial, 1.4 Å from the plane", "such_places_per_nm2": 3.04, "r²SCAN": {"nearest_site_of_the_clean_cell_A": 1.94, "guest_to_neighbours_A": {"Mo": [2.13, 2.21, 2.22, 2.23, 2.29, 2.29]}, "guest_Voronoi_volume_A3": 11.2, "largest_move_of_the_host_A": 0.19, "guest_Bader_charge_e": -1.05, "segregation_energy_eV": -2.66}}, {"form": "interstitial, 1.8 Å from the plane", "such_places_per_nm2": 3.04, "r²SCAN": {"nearest_site_of_the_clean_cell_A": 1.5, "guest_to_neighbours_A": {"Mo": [2.12, 2.21, 2.22, 2.23, 2.28, 2.28]}, "guest_Voronoi_volume_A3": 11.2, "largest_move_of_the_host_A": 0.65, "guest_Bader_charge_e": -1.05, "segregation_energy_eV": -2.59}}, {"form": "in place of Mo, 0.2 Å from the plane (the tightest site)", "such_places_per_nm2": 3.04, "r²SCAN": {"site_without_the_guest": {"neighbours": "11 Mo at a mean 2.77 Å", "Voronoi_volume_A3": 15.1}, "guest_off_that_site_A": 0.49, "guest_to_neighbours_A": {"Mo": [2.32, 2.4, 2.46, 2.52, 2.52, 2.53, 2.53, 2.65, 2.69]}, "guest_Voronoi_volume_A3": 12.4, "largest_move_of_the_host_A": 0.45, "guest_Bader_charge_e": -1.0, "segregation_energy_eV": -2.4}}], "lowest_form": {"segregation_energy_eV": {"r²SCAN": -3.75, "PBEsol": -3.74, "RPBE": -3.46}, "agreement": "The methods agree on the sign. In r²SCAN, PBEsol and RPBE the boundary binds the guest. They span 0.29 eV, or 8% of the largest."}, "cohesion": {"method": "The cell is parted at the weakest cut that was found for the clean boundary (others may be as weak) by 13 Å of vacuum, with a dipole correction, and relaxed. The change in the work of separation is the guest's energy on the faces less that in its lowest form at the boundary (Rice and Wang's measure), so a positive one strengthens it and a negative one embrittles it. This is ideal brittle parting, with no plasticity, and it matters only as far as the guest gathers there. r²SCAN relaxed 3 of the potential's forms on the faces.", "lab_check": "This sort passed its lab check, of the sign of a guest's effect on cohesion in metals. Most of those measurements are loose, and the size of the change is unchecked.", "with_the_guest_in_its_lowest_form_on_or_just_under_either_face": {"form": "in place of Mo, 0.6 Å beneath the outermost plane of a face, though open to the vacuum", "r²SCAN": {"site_without_the_guest": {"neighbours": "5 Mo at a mean 2.65 Å"}, "guest_off_that_site_A": 0.68, "guest_to_neighbours_A": {"Mo": [2.21, 2.25, 2.29, 2.29, 2.35]}, "largest_move_of_the_host_A": 0.06, "guest_Bader_charge_e": -0.97, "change_in_work_function_eV": 0.07, "segregation_energy_eV": -2.95}, "change_in_work_of_separation_eV_per_guest": {"r²SCAN": 0.8, "PBEsol": 0.89, "RPBE": 0.84}, "at_this_coverage": {"r²SCAN": {"J_m2": 0.13, "percent_of_the_clean_work": 2.8}}, "agreement": "The methods agree on the sign. In r²SCAN, PBEsol and RPBE it raises the work of separation of the boundary. They span 0.09 eV, or 10% of the largest."}, "with_the_guest_left_where_that_cut_finds_it": {"form": "added, in the outermost plane of a face", "r²SCAN": {"guest_to_neighbours_A": {"Mo": [2.25, 2.27, 2.27, 2.27, 2.35]}, "largest_move_of_the_host_A": 0.16, "guest_Bader_charge_e": -0.93, "change_in_work_function_eV": 0.12, "segregation_energy_eV": -2.92}, "change_in_work_of_separation_eV_per_guest": {"r²SCAN": 0.83, "PBEsol": 0.9, "RPBE": 0.87}, "at_this_coverage": {"r²SCAN": {"J_m2": 0.13, "percent_of_the_clean_work": 2.9}}, "agreement": "The methods agree on the sign. In r²SCAN, PBEsol and RPBE it raises the work of this parting, which isn't the easiest. They span 0.07 eV, or 8% of the largest."}}, "structure": {"about": "The lowest form at the boundary, relaxed in r²SCAN, in Å, from the guest outwards. The boundary is normal to z.", "cell": [[6.684, 7.389, 0.0], [-6.684, 7.389, 0.0], [0.0, 0.0, 27.151]], "atoms": "B 0.00 0.00 0.00; Mo 2.19 0.13 0.02; Mo -2.20 0.13 0.02; Mo 0.00 2.25 0.00; Mo 0.00 -1.73 -1.47; Mo 0.00 -1.75 1.46; Mo 0.00 0.86 2.15; Mo 0.00 0.89 -2.16; Mo -2.26 -2.55 0.00; Mo 2.26 -2.55 0.00; Mo 2.23 -1.07 -2.89; Mo -2.23 -1.07 -2.89; Mo 2.23 -1.12 2.89; Mo -2.23 -1.12 2.89; Mo -2.23 2.91 1.29; Mo 2.23 2.91 1.30; Mo -2.23 2.95 -1.30; Mo 2.23 2.95 -1.30; Mo 0.00 -0.41 -4.40; Mo 2.23 1.55 3.50; Mo -2.23 1.55 3.50; Mo 0.00 -0.47 4.40; Mo 2.22 1.60 -3.51; Mo -2.23 1.60 -3.51; Mo 0.00 3.65 2.58; Mo 0.00 3.69 -2.59; Mo 0.00 -4.48 -1.29; Mo 0.00 -4.50 1.28; Mo -4.44 2.11 -0.01; Mo 4.44 2.11 -0.01; Mo 0.00 4.97 0.01; Mo 4.45 -1.71 -1.46; Mo -4.46 -1.71 -1.46; Mo -4.45 -1.76 1.47; Mo 4.45 -1.76 1.47; Mo 0.00 -3.05 -3.97; Mo 4.46 0.83 2.15; Mo -4.46 0.83 2.15; Mo 4.45 0.87 -2.17; Mo -4.46 0.87 -2.17; Mo 0.00 -3.10 3.96; Mo -2.22 -3.72 -2.57; Mo 2.22 -3.72 -2.57; Mo -2.22 -3.77 2.57; Mo 2.22 -3.77 2.57; Mo 0.00 2.25 4.91; Mo 0.00 2.31 -4.91; Mo 2.22 0.20 5.82; Mo -2.23 0.20 5.82; Mo 2.22 0.27 -5.83; Mo -2.23 0.27 -5.83; Mo -2.23 4.30 3.97; Mo 2.23 4.30 3.97; Mo 4.45 -0.41 -4.40; Mo 4.45 -0.46 4.40; Mo -4.46 -0.41 -4.40; Mo -4.46 -0.46 4.40; Mo 2.23 -2.40 -5.37; Mo -2.23 -2.40 -5.37; Mo 2.23 4.36 -3.96; Mo -2.23 4.35 -3.96; Mo 2.23 -2.46 5.37; Mo -2.23 -2.46 5.37; Mo 0.00 -5.78 -3.51; Mo 0.00 -5.84 3.49; Mo 0.00 6.28 2.90; Mo 0.00 6.33 -2.88; Mo 4.45 2.25 4.91; Mo -4.46 2.25 4.91; Mo 0.00 -1.73 -6.79; Mo 4.45 2.31 -4.92; Mo -4.45 2.31 -4.92; Mo 0.00 -1.80 6.79; Mo 0.00 -7.22 0.11; Mo 2.23 2.90 6.31; Mo -2.23 2.90 6.31; Mo 0.00 4.93 5.38; Mo 2.22 2.97 -6.31; Mo -2.23 2.97 -6.31; Mo 0.00 0.88 7.27; Mo 0.00 4.99 -5.38; Mo 0.00 0.96 -7.28; Mo 0.00 -4.42 -6.32; Mo 0.00 -4.49 6.31; Mo 4.45 -1.73 -6.79; Mo -4.46 -1.73 -6.79; Mo 4.45 -1.80 6.79; Mo -4.46 -1.80 6.79; Mo 0.00 3.59 7.76; Mo 4.45 0.88 7.27; Mo 2.23 -1.07 -8.21; Mo -2.23 -1.07 -8.21; Mo -4.46 0.88 7.27; Mo 0.00 3.66 -7.76; Mo 4.45 0.96 -7.28; Mo 2.23 -1.14 8.21; Mo -2.23 -1.14 8.21; Mo -4.46 0.96 -7.28; Mo 2.23 -3.73 -7.76; Mo -2.23 -3.73 -7.76; Mo 2.23 -3.81 7.76; Mo -2.23 -3.81 7.76; Mo 2.23 1.53 8.67; Mo -2.23 1.53 8.67; Mo 2.23 1.62 -8.69; Mo -2.23 1.62 -8.69; Mo 0.00 -7.12 -5.83; Mo 0.00 -7.19 5.82; Mo 0.00 -0.42 -9.61; Mo 0.00 -0.52 9.63; Mo 0.00 -3.06 -9.19; Mo 0.00 -3.14 9.18; Mo 0.00 6.25 8.21; Mo 0.00 2.24 10.08; Mo 2.23 4.25 9.18; Mo -2.23 4.25 9.18; Mo 0.00 2.33 -10.10; Mo 0.00 6.33 -8.21; Mo 2.23 4.33 -9.19; Mo -2.23 4.33 -9.19; Mo 0.00 -5.77 -8.69; Mo 0.00 -5.86 8.67; Mo 4.45 -0.42 -9.61; Mo -4.46 -0.42 -9.61; Mo 4.45 -0.52 9.63; Mo -4.46 -0.52 9.63; Mo 2.22 -2.39 -10.67; Mo -2.23 -2.39 -10.67; Mo 2.23 -2.48 10.72; Mo -2.23 -2.48 10.72; Mo 2.22 0.25 -11.01; Mo 2.23 0.16 11.01; Mo -2.23 0.25 -11.01; Mo -2.23 0.16 11.01; Mo 4.45 2.24 10.08; Mo -4.46 2.24 10.08; Mo 4.45 2.33 -10.10; Mo -4.46 2.33 -10.10; Mo 0.00 5.00 -10.67; Mo 0.00 4.91 10.72; Mo 2.23 2.97 11.42; Mo -2.23 2.97 11.42; Mo 2.23 3.05 -11.47; Mo -2.23 3.05 -11.47; Mo 0.00 -1.75 -12.09; Mo 0.00 -4.42 11.42; Mo 0.00 -4.34 -11.47; Mo 0.00 -1.84 12.14; Mo 0.00 0.90 12.28; Mo 0.00 0.97 -12.29; Mo 4.45 -1.75 -12.09; Mo -4.46 -1.75 -12.09; Mo 4.45 -1.84 12.14; Mo -4.46 -1.84 12.14; Mo 4.45 0.90 12.28; Mo -4.46 0.90 12.28; Mo 4.45 0.97 -12.29; Mo -4.46 0.97 -12.29; Mo 0.00 -7.14 -11.01; Mo 0.00 -7.23 11.01; Mo 2.23 -1.07 -13.55; Mo -2.23 -1.07 -13.55; Mo 2.23 1.71 13.55; Mo -2.23 1.71 13.55; Mo 0.00 3.68 -13.35; Mo 2.23 -3.71 -13.35; Mo -2.23 -3.71 -13.35; Mo 0.00 -5.68 13.55; Mo 0.00 6.32 -13.55"}, "run_times": ["relaxations with the learned potential PET-MAD, which propose the guest's sites, 3 runs (128 to 168 atoms): 59 to 421 s each on 16 vCPUs (AMD EPYC).", "r²SCAN relaxation, 3 runs (128 to 129 atoms): 170 to 190 s each on 8 vCPUs (AMD EPYC).", "r²SCAN single point, with a search for lower electronic states, in the DFT code, 4 runs (128 to 169 atoms): 340 to 1,981 s each on 16 vCPUs (AMD EPYC).", "r²SCAN single point, with a search for lower electronic states, in the DFT code (129 atoms): 31 s on one H100.", "r²SCAN single point, with a search for lower electronic states, in the DFT code, 6 runs (128 to 169 atoms): 36 to 110 s each on one H200.", "PBEsol stresses of the perfect crystal, for its lattice, in the DFT code (1 atoms): 5 s on 16 vCPUs (AMD EPYC).", "PBEsol single point, with a search for lower electronic states, in the DFT code, 6 runs (129 to 169 atoms): 22 to 42 s each on one H200.", "PBEsol single point, with a search for lower electronic states, in the DFT code (128 atoms): 144 s on 16 vCPUs (AMD EPYC).", "RPBE stresses of the perfect crystal, for its lattice, in the DFT code (1 atoms): 4 s on 16 vCPUs (AMD EPYC).", "RPBE single point, with a search for lower electronic states, in the DFT code (129 atoms): 24 s on one H100.", "RPBE single point, with a search for lower electronic states, in the DFT code (128 atoms): 100 s on 16 vCPUs (AMD EPYC).", "r²SCAN relaxation, 10 runs (167 to 169 atoms): 378 to 2,155 s each on 16 vCPUs (AMD EPYC, Intel Xeon).", "RPBE single point, with a search for lower electronic states, in the DFT code, 5 runs (168 to 169 atoms): 23 to 39 s each on one H200.", "r²SCAN relaxation, 6 runs (168 to 169 atoms): 17 to 30 s each on one H200."]}